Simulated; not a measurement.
{"formula": "BaGa2Te4", "space_group": "P4/nbm", "property": "band gap", "method": {"name": "HSE06, without phonons or spin–orbit coupling, but for the values that name the coupling", "program": "dft", "known_error": "In our tests on 150 semiconductors to which it gave 1 to 4 eV, HSE06 missed the measured gap by 0.3 eV on average, and was up to about 1 eV too narrow in ionic ones."}, "notes": ["The change that spin–orbit coupling makes to the gap is from HSE06 made self-consistent with it.", "In our tests on 16 gaps under 4 eV, HSE06 with the coupling was 0.2 eV narrower than measured on average, and it can be 1 eV narrower in an ionic crystal."], "structure": {"origin_choice": 2, "cell": {"a": 8.495, "c": 6.73}, "sites": [["Ba", "2a", 0.25, 0.25, 0], ["Ga", "2c", 0.75, 0.25, 0], ["Ga", "2d", 0.75, 0.25, 0.5], ["Te", "8m", 0.0807, 0.9193, 0.2519]], "relaxed_in": "r²SCAN+rVV10", "starting_structure": "a guess, made by putting other elements into another crystal's structure, and relaxing or resizing it with learned potentials"}, "values": {"band_gap_eV": 1.15, "gap_type": "direct", "valence_top_at": "Γ", "conduction_bottom_at": "Γ", "least_direct_gap_eV": 1.15, "band_gap_with_spin_orbit_eV": 0.89, "least_direct_gap_with_spin_orbit_eV": 0.89}, "ground_state": {"method": "r²SCAN+rVV10", "program": "dft", "energy_above_hull_meV_per_atom": 0, "band_gap_eV": 0.78, "band_gap_with_spin_orbit_eV": 0.54, "magnetic_order": "none"}, "run_times": {"this_property": ["HSE06 single point with band energies (14 atoms, 36 k-points, bands at 4 k-points): 29 s on 16 vCPUs (AMD EPYC).", "HSE06 single point (14 atoms, 8 k-points): 15 s on 16 vCPUs (AMD EPYC).", "HSE06+SOC single point (14 atoms, 8 k-points): 65 s on 16 vCPUs (AMD EPYC).", "Together these used 29 vCPU-minutes."]}}